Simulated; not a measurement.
{"series": "Pairs of Sr on a site of Hf with a defect on a site of Hf in polar Hf0.5Zr0.5O2 with its cations ordered, at the charge -3", "what_changes": "the partner", "about": "These values are gathered from the members' own records, and the series may have further members that aren't given here. A pair of members is compared in the methods that have both. The methods disagree on it if two put it in opposite orders, each by more than any stated margin, and it's otherwise too close to tell if one is within that margin. Signs are counted likewise. A percentage is null where the mean size is within the margin. Agreement between methods doesn't show that they're right.", "quantities": [{"quantity": "the relaxation volume with the Fermi level tied to the valence band's edge, in Å³", "methods_and_checks": ["Plane-wave PAW DFT, from supercells' stresses, with each method on its own lattice. Against measurements, and as a share of their mean size, HSE06 missed the volumes of 12 dopants in Si, Ge, GaAs and diamond by 20% on average, the pressure shifts of 16 levels in Si, Ge, GaAs and InP by 19%, and the traceless dipoles of 6 defects in Si and diamond by 26%, with every clear sign right. Most of those levels' shifts are largely the band's own. No other host was checked, and so no oxide or nitride."], "members": [{"member": "Sc on a site of Hf", "note": "In the search this pair lay above its separated parts at every Fermi level, so it isn't bound, and would last only while they can't move.", "HSE06": 16.4, "DD-r²SCAN": 16.7, "r²SCAN": 16.8}, {"member": "Ta on a site of Hf", "note": "In the search this pair lay above its separated parts at every Fermi level, so it isn't bound, and would last only while they can't move.", "HSE06": 15.7, "DD-r²SCAN": 15.9, "r²SCAN": 15.9}, {"member": "Ti on a site of Hf", "note": "In the search this pair lay above its separated parts at every Fermi level, so it isn't bound, and would last only while they can't move.", "HSE06": 15.6, "DD-r²SCAN": 15.8, "r²SCAN": 15.9}, {"member": "Y on a site of Hf", "note": "In the search this pair lay above its separated parts at every Fermi level, so it isn't bound, and would last only while they can't move.", "HSE06": 23.7, "DD-r²SCAN": 24.0, "r²SCAN": 24.3}], "agreement": {"margin": 0.7, "all methods": {"on_each_member's_sign": {"agree": 4, "disagree": 0}, "on_each_pair's_order": {"agree": 4, "disagree": 0, "too_close_to_tell": 2}}, "DD-r²SCAN against HSE06": {"on_each_member's_sign": {"agree": 4, "disagree": 0}, "on_each_pair's_order": {"agree": 4, "disagree": 0, "too_close_to_tell": 2}, "mean_difference": 0.25, "mean_absolute_difference_as_percent_of_the_mean_size": 1.4, "mean_absolute_difference_in_changes_between_members_as_percent_of_their_mean_size": 1.6}, "r²SCAN against HSE06": {"on_each_member's_sign": {"agree": 4, "disagree": 0}, "on_each_pair's_order": {"agree": 4, "disagree": 0, "too_close_to_tell": 2}, "mean_difference": 0.375, "mean_absolute_difference_as_percent_of_the_mean_size": 2.1, "mean_absolute_difference_in_changes_between_members_as_percent_of_their_mean_size": 5.2}}}]}